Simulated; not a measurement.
{"material": "Pnma PtSi(011) on Pmc2₁ InGaN₂(110) [wurtzite (10-10)]", "family": "metals on semiconductors and insulators", "design": {"substrate": "InGaN2", "film": "PtSi", "fit": 1}, "method": "One abrupt interface between two stoichiometric slabs in vacuum, at 0 K, with the film strained to the substrate. Indices are on the axes of each space group's standard setting. Each crystal was relaxed beforehand in r²SCAN+rVV10 in VASP. The learned potential PET-MAD ranked its faces and endings, and with D3 chose the arrangement, and but for magnetic metals and some other magnets set the film's thinning and inner displacements and each slab's far face, which DFT holds as they are. r²SCAN+rVV10 in our DFT code (PAW, 480 eV, dipole correction) relaxed up to 6 Å on each side of the interface, and the same atoms of each slab alone, for up to three pairs of endings. The values are those of the pair with the highest work of separation less the cost of its two cuts, which is the potential's less what the bare slabs gain in DFT. Band edges are those of the unstrained bulk crystals in HSE06, plus any spin–orbit shift from r²SCAN in VASP, lined up by the atoms' potentials in each slab's middle, and followed to the interface along any field there.", "check_against_measurements": {"summary": "The barriers were compared with published measurements on 249 pairs, whatever face was measured and with a pair's two barriers related by its measured gap, and were 0.45 eV off for electrons and 0.53 for holes (root mean square), with the largest misses on wide gaps. Their differences between two substrates under one metal beat predicting none, though for electrons only narrowly without the gaps of over 5 eV, but those between two metals on one substrate didn't: they were 0.44 eV off against 0.38, though 70% of those measured at 0.2 eV or more had the right sign. The works were compared with those of 62 pairs, mostly from liquid drops on ceramics or glass and then raised by 28% (the median by which the solid metals' calculated surface energies exceed their liquids' measured surface tensions), and were 0.76 J/m² too high on average, most of all on nitrides, SiC and diamond, and their differences were worse than predicting none (1.04 against 0.54 J/m²). The dipole is unchecked. Where two metals' barriers were calculated to differ by 0.65 eV or more, the measured difference was typically a third of that, so a ranking of metals is the calculation's, and may not hold in real contacts. The 25 electron barriers that were calculated at 0.6 eV or less, with 1.5 eV or more for holes, were 0.5 eV too low on average. About a fifth of the library was added after this comparison: most of its magnets, ordered alloys and semimetals, every crystal of over 24 atoms, and those with Pr, Nd or a noble gas. Eleven electron barriers with those metals, seven of them Cr's, were then 0.77 eV off, or 0.43 without Cr on BN, which was 2.2 eV too low. Three more were stopped unfinished.", "properties": {"electron barrier": {"bar": "missed, with an error in a change of substrate of 0.63 eV, against a bar of 0.40 and 1.31 for predicting no change", "least_change_taken_as_resolved": "0.65 eV"}, "hole barrier": {"bar": "missed, with an error in a change of substrate of 0.80 eV, against a bar of 0.40 and 1.71 for predicting no change", "least_change_taken_as_resolved": "0.8 eV"}}, "failed": {"a barrier's change between two metals on one substrate": "an error of 0.44 eV, against a bar of 0.40 and 0.38 for predicting no change", "work of separation": "an error in a change of 1.04 J/m², against a bar of 0.45 and 0.54 for predicting no change"}}, "known_limit": "Against measurements of liquid metals on crystals with a gap, this method's works of separation did worse than predicting no change. They are those of ideal, clean faces, and can be many times the measured ones, above all on diamond, SiC and nitrides.", "warnings": ["InGaN₂ is a small ordered cell, which stands for a crystal whose mixed atoms are usually disordered. Its gap and band edges may differ from a random one's by a few tenths of an eV.", "Nothing tests how far the two crystals would react in time, or whether this interface could be grown. Other faces, endings or oxygen contents can give very different values."], "caution": "Some of these results are doubtful; see the notes after them.", "substrate": {"formula": "InGaN2", "space_group": "Pmc2_1", "lattice_lengths_A": [3.341, 5.848, 5.45], "face": "(110)", "cells_in_the_ending": 1, "outer_planes_before_relaxing": "InGaN₂, InGaN₂ at 1.0 Å, InGaN₂ at 3.0 Å", "on_the_relaxed_bare_face": "each element's outermost atom lies at a depth of 0.0 Å for N, 0.1 Å for In and 0.4 Å for Ga", "hse06_gap_eV": 1.59, "r2scan_rvv10_gap_without_spin_orbit_coupling_eV": 0.82, "spin_orbit_coupling_included": true, "bare_ionisation_energy_eV": 5.95, "bare_electron_affinity_eV": 4.36}, "film": {"formula": "PtSi", "space_group": "Pnma", "lattice_lengths_A": [5.611, 3.606, 5.932], "face": "(011)", "cells_in_the_ending": 1, "outer_planes_before_relaxing": "Si₂, Pt₂ at 0.9 Å, Pt₂ at 1.2 Å, Si₂ at 2.1 Å", "on_the_relaxed_bare_face": "each element's outermost atom lies at a depth of 0.0 Å for Si and 1.0 Å for Pt", "note": "The lattice lengths are the unstrained crystal's, and the bare levels the strained film's.", "bare_work_function_eV": 5.09}, "fit": "1 cell of PtSi(011) on 1 of InGaN₂(110), with [100] along [001], in 36.7 Å² and 96 atoms; the film is strained by −2.9% and −3.0% in the plane and +3.4% along its normal", "values": {"electron_barrier_eV": -0.23, "hole_barrier_eV": 1.82, "work_of_separation_J_per_m2": 3.11, "shortest_distance_across_A": 1.76, "interface_dipole_eV": 0.96}, "standard_errors": {"electron_barrier_eV": 0.23, "hole_barrier_eV": 0.23, "interface_dipole_eV": 0.23}, "definitions": {"electron_barrier_eV": "The substrate's conduction edge less the Fermi level.", "hole_barrier_eV": "The Fermi level less the substrate's valence edge.", "work_of_separation_J_per_m2": "The energy to part the interface into two relaxed slabs, with the film still strained.", "shortest_distance_across_A": "The shortest distance between an atom of the substrate and one of the film.", "interface_dipole_eV": "How far joining raises the film's levels against the substrate's, from where a common vacuum level puts them.", "standard_errors": "Rough allowances for tied endings, a field in a slab, charge in r²SCAN's bands or a semimetal's gap on the k-mesh. They aren't statistical, and leave out the method's own error."}, "search": ["the learned potential PET-MAD, with D3's dispersion, relaxed 32 placings, and has a work of separation of 3.23 J/m² for this one", "InGaN₂ ends, before relaxing and in one cell of its face, in InGaN₂, InGaN₂ at 1.0 Å, InGaN₂ at 3.0 Å", "PtSi ends, before relaxing and in one cell of its face, in Si₂, Pt₂ at 0.9 Å, Pt₂ at 1.2 Å, Si₂ at 2.1 Å", "InGaN₂'s indices are on its ordered cell's axes, and its (110) is the (10-10) face of its parent wurtzite"], "other_endings": [], "bonding": "shortest distance across 1.76 Å (Si–N, the film's atom first); contacts within 1.17 times their covalent radii and 0.7 Å of both atoms' shortest: Si–N 5.4 per nm² at 1.76–1.78 Å, Pt–Ga 2.7 per nm² at 2.66 Å, Pt–In 5.4 per nm² at 2.87–3.16 Å", "structure": {"cell_A": [[5.45, 0.0, 0.0], [0.0, 6.736, 0.0], [0.0, 0.0, 48.0]], "symbols": "N In Ga N N Ga In N N In Ga N N Ga In N N In Ga N N Ga In N N In Ga N N Ga In N N In Ga N N Ga In N N In Ga N N Ga In N N In Ga N N Ga In N N In Ga N N Ga In N Si Si Pt Pt Pt Pt Si Si Si Si Pt Pt Pt Pt Si Si Si Si Pt Pt Pt Pt Si Si Si Si Pt Pt Pt Pt Si Si", "substrate_atoms": 64, "positions_from_the_learned_potential_A": [[4.9, 2.8, 6.83], [2.86, 2.74, 6.93], [2.87, 6.05, 7.15], [4.65, 5.94, 6.81], [1.91, 4.49, 7.63], [5.41, 4.43, 7.66], [5.43, 0.95, 7.66], [2.13, 0.94, 7.82], [4.9, 4.47, 9.64], [2.73, 4.39, 9.7], [2.75, 0.98, 9.75], [4.67, 0.87, 9.73], [1.94, 6.16, 10.56], [5.44, 6.08, 10.62], [5.43, 2.64, 10.64], [2.16, 2.58, 10.7], [4.9, 6.12, 12.52], [2.73, 6.06, 12.55], [2.73, 2.63, 12.59], [4.68, 2.55, 12.64], [1.95, 1.09, 13.47], [0.01, 1.0, 13.52], [0.0, 4.31, 13.56], [2.17, 4.25, 13.59], [4.9, 1.04, 15.42], [2.73, 0.98, 15.46], [2.73, 4.29, 15.49], [4.68, 4.2, 15.54], [1.95, 2.75, 16.37], [0.01, 2.66, 16.42], [0.0, 5.96, 16.46], [2.17, 5.91, 16.49], [4.9, 2.7, 18.32], [2.73, 2.64, 18.36], [2.73, 5.95, 18.39], [4.68, 5.86, 18.44], [1.95, 4.4, 19.27], [0.01, 4.32, 19.32], [0.0, 0.88, 19.36], [2.17, 0.83, 19.39], [4.9, 4.36, 21.23], [2.73, 4.3, 21.26], [2.73, 0.87, 21.29], [4.68, 0.78, 21.34], [1.95, 6.06, 22.18], [0.01, 5.97, 22.22], [0.0, 2.54, 22.26], [2.17, 2.49, 22.29], [4.9, 6.01, 24.12], [2.73, 5.96, 24.15], [2.74, 2.53, 24.17], [4.68, 2.46, 24.25], [1.95, 1.0, 25.08], [0.01, 0.9, 25.09], [5.45, 4.22, 25.17], [2.17, 4.13, 25.18], [4.9, 0.92, 26.97], [2.73, 0.93, 27.04], [2.73, 4.17, 27.03], [4.67, 4.14, 27.18], [1.87, 2.68, 28.08], [5.32, 2.52, 28.06], [5.42, 5.93, 28.27], [2.17, 5.78, 27.98], [0.72, 4.15, 41.19], [5.26, 0.79, 41.19], [4.34, 2.81, 40.31], [1.64, 6.17, 40.31], [4.39, 5.61, 40.04], [1.59, 2.24, 40.03], [2.61, 4.22, 39.19], [3.38, 0.85, 39.2], [0.64, 5.89, 38.16], [5.35, 2.52, 38.17], [4.34, 4.51, 37.27], [1.65, 1.14, 37.26], [4.36, 0.6, 36.88], [1.63, 3.98, 36.87], [2.58, 5.99, 35.95], [3.41, 2.62, 35.96], [0.64, 0.91, 34.99], [5.31, 4.3, 34.99], [4.35, 6.3, 33.96], [1.65, 2.91, 34.16], [4.38, 2.4, 33.7], [1.62, 5.71, 33.8], [2.62, 1.01, 32.93], [3.38, 4.34, 32.75], [0.36, 2.51, 31.73], [5.16, 5.99, 31.63], [4.31, 1.1, 30.13], [1.58, 4.5, 31.15], [4.3, 3.98, 30.4], [1.58, 0.64, 30.9], [2.41, 2.62, 29.74], [2.89, 5.85, 29.58]], "relaxed_positions_A": [[4.9, 2.8, 6.83], [2.86, 2.74, 6.93], [2.87, 6.05, 7.15], [4.65, 5.94, 6.81], [1.91, 4.49, 7.63], [5.41, 4.43, 7.66], [5.43, 0.95, 7.66], [2.13, 0.94, 7.82], [4.9, 4.47, 9.64], [2.73, 4.39, 9.7], [2.75, 0.98, 9.75], [4.67, 0.87, 9.73], [1.94, 6.16, 10.56], [5.44, 6.08, 10.62], [5.43, 2.64, 10.64], [2.16, 2.58, 10.7], [4.9, 6.12, 12.52], [2.73, 6.06, 12.55], [2.73, 2.63, 12.59], [4.68, 2.55, 12.64], [1.95, 1.09, 13.47], [0.01, 1.0, 13.52], [0.0, 4.31, 13.56], [2.17, 4.25, 13.59], [4.9, 1.04, 15.42], [2.73, 0.98, 15.46], [2.73, 4.29, 15.49], [4.68, 4.2, 15.54], [1.95, 2.75, 16.37], [0.01, 2.66, 16.42], [0.0, 5.96, 16.46], [2.17, 5.91, 16.49], [4.9, 2.7, 18.32], [2.73, 2.64, 18.36], [2.73, 5.95, 18.39], [4.68, 5.86, 18.44], [1.95, 4.4, 19.27], [0.01, 4.32, 19.32], [0.0, 0.88, 19.36], [2.17, 0.83, 19.39], [4.9, 4.36, 21.23], [2.73, 4.3, 21.26], [2.73, 0.87, 21.29], [4.68, 0.78, 21.34], [1.95, 6.06, 22.18], [0.01, 5.97, 22.22], [0.0, 2.54, 22.26], [2.17, 2.49, 22.29], [4.89, 6.0, 24.11], [2.72, 5.96, 24.17], [2.73, 2.52, 24.18], [4.67, 2.45, 24.24], [1.94, 0.99, 25.08], [-0.01, 0.89, 25.09], [5.43, 4.21, 25.21], [2.16, 4.12, 25.2], [4.88, 0.9, 26.95], [2.71, 0.93, 27.06], [2.72, 4.16, 27.06], [4.66, 4.11, 27.2], [1.86, 2.67, 28.1], [5.31, 2.47, 28.08], [5.38, 5.91, 28.29], [2.13, 5.78, 27.98], [0.71, 4.19, 41.28], [5.25, 0.83, 41.28], [4.33, 2.84, 40.41], [1.63, 6.21, 40.4], [4.38, 5.65, 40.14], [1.57, 2.28, 40.13], [2.6, 4.26, 39.29], [3.36, 0.89, 39.29], [0.62, 5.93, 38.26], [5.34, 2.56, 38.26], [4.33, 4.54, 37.37], [1.63, 1.18, 37.36], [4.34, 0.64, 36.97], [1.62, 4.02, 36.96], [2.57, 6.02, 36.05], [3.39, 2.65, 36.05], [0.63, 0.95, 35.07], [5.29, 4.32, 35.09], [4.34, 6.32, 34.08], [1.63, 2.94, 34.21], [4.36, 2.42, 33.8], [1.61, 5.73, 33.89], [2.61, 1.02, 32.99], [3.34, 4.36, 32.83], [0.35, 2.52, 31.8], [5.15, 6.04, 31.71], [4.33, 1.1, 30.13], [1.54, 4.53, 31.16], [4.26, 3.99, 30.53], [1.58, 0.67, 30.93], [2.42, 2.62, 29.77], [2.88, 5.87, 29.59]], "largest_force_eV_per_A": 0.046}, "notes_on_the_results": {"warnings": ["The Fermi level has reached r²SCAN's own conduction band, whose carriers hold it back, so the barriers are less sure. The edges are read just behind the relaxed atoms.", "A negative barrier's size isn't reliable, since the edges were corrected after the charge had settled, and the k-mesh misses the band's extremum. It means that there is little or no barrier, and that the other is about the gap."]}, "run_times": ["structure search with the learned potential PET-MAD and D3 (96 atoms): 246 s on 16 vCPUs (AMD EPYC).", "r²SCAN+rVV10 potentials and edges of a bulk crystal in our DFT code (8 atoms): 4 s on 16 vCPUs (AMD EPYC).", "HSE06 band edges of a bulk crystal in our DFT code (8 atoms): 22 s on 16 vCPUs (AMD EPYC).", "r²SCAN+rVV10 relaxation of a slab in our DFT code, 3 runs (32 to 96 atoms): 98 to 432 s each on 16 vCPUs (Intel Xeon).", "r²SCAN+rVV10 single point of a slab in our DFT code, 3 runs (32 to 96 atoms): 43 to 232 s each on 16 vCPUs (Intel Xeon)."]}